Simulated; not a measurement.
{"material": "Pnma SrGd₂O₄(100) on I4₁/amd HfSiO₄(100)", "family": "junctions of semiconductors and insulators", "design": {"substrate": "HfSiO4", "film": "SrGd2O4", "fit": 1}, "method": "One abrupt interface between two stoichiometric slabs in vacuum, at 0 K, with the film strained to the substrate. Indices are on the axes of each space group's standard setting. Each crystal was relaxed beforehand in r²SCAN+rVV10 in VASP. The learned potential PET-MAD ranked its faces and endings, and with D3 chose the arrangement, and but for magnetic metals and some other magnets set the film's thinning and inner displacements and each slab's far face, which DFT holds as they are. r²SCAN+rVV10 in our DFT code (PAW, 480 eV, dipole correction) relaxed up to 6 Å on each side of the interface, and the same atoms of each slab alone, for up to three pairs of endings. The values are those of the pair with the highest work of separation less the cost of its two cuts, which is the potential's less what the bare slabs gain in DFT. Band edges are those of the unstrained bulk crystals in HSE06, plus any spin–orbit shift from r²SCAN in VASP, lined up by the atoms' potentials in each slab's middle, and followed to the interface along any field there.", "check_against_measurements": {"summary": "The valence offsets were compared with published measurements on 103 pairs, whatever face was measured, and the conduction offsets on 40, many of them derived from measured gaps. They were 0.91 and 0.93 eV off (root mean square). Half of the valence offsets were within 0.38 eV, but 19 missed by over 1 eV, and the worst by 3.9 eV. Sorted afterwards, those with a face that is said to be made neutral by a partly filled plane, or with a warning of a field, did no better than predicting no change, and those with a gap of over 6 eV were about 1.2 eV off. The work and the dipole are unchecked. About a fifth of the library was added after this comparison: most of its magnets, ordered alloys and semimetals, every crystal of over 24 atoms, and those with Pr, Nd or a noble gas.", "properties": {"valence offset": {"bar": "missed, with a mean error in a change of 0.92 eV, against a bar of 0.35 and 1.76 for predicting no change", "least_change_taken_as_resolved": "0.95 eV"}, "conduction offset": {"bar": "missed, with a mean error in a change of 0.70 eV, against a bar of 0.35 and 1.42 for predicting no change", "least_change_taken_as_resolved": "0.95 eV"}}}, "known_limit": "Where our DFT code holds a lanthanide's 4f shell in the core, it uses pslibrary's PAW files with an added f projector. That projector was set by agreement with VASP, so a repeat in VASP isn't wholly independent.", "warnings": ["The 4f electrons of Gd are held in the core, as for a trivalent atom, by pslibrary's PAW files with an added f projector that was set by agreement with VASP.", "Only those faces of SrGd₂O₄ that have small cells were tried, so it may have one of lower energy.", "Nothing tests how far the two crystals would react in time, or whether this interface could be grown. Other faces, endings or oxygen contents can give very different values."], "caution": "Some of these results are doubtful; see the notes after them.", "substrate": {"formula": "HfSiO4", "space_group": "I4_1/amd", "lattice_lengths_A": [6.557, 6.557, 5.963], "face": "(100)", "cells_in_the_ending": 1, "outer_planes_before_relaxing": "O₂, Hf₂Si₂O₄ at 1.2 Å, O₂ at 2.4 Å", "on_the_relaxed_bare_face": "each element's outermost atom lies at a depth of 0.0 Å for O, 1.1 Å for Si and 1.2 Å for Hf", "hse06_gap_eV": 7.29, "r2scan_rvv10_gap_without_spin_orbit_coupling_eV": 6.06, "spin_orbit_coupling_included": true, "bare_ionisation_energy_eV": 9.15, "bare_electron_affinity_eV": 1.86}, "film": {"formula": "SrGd2O4", "space_group": "Pnma", "lattice_lengths_A": [10.054, 3.45, 11.98], "face": "(100)", "cells_in_the_ending": 1, "outer_planes_before_relaxing": "Sr, O at 0.4 Å, O at 1.2 Å, Gd₂O at 1.7 Å (the cut goes through a plane of Sr₂, and leaves it partly filled, with Sr)", "on_the_relaxed_bare_face": "each element's outermost atom lies at a depth of 0.0 Å for Sr, 0.2 Å for O and 1.5 Å for Gd", "note": "The lattice lengths are the unstrained crystal's, and the bare levels the strained film's.", "hse06_gap_eV": 5.09, "r2scan_rvv10_gap_without_spin_orbit_coupling_eV": 4.07, "spin_orbit_coupling_included": true, "bare_ionisation_energy_eV": 4.82, "bare_electron_affinity_eV": -0.27}, "fit": "2 cells of SrGd₂O₄(100) on 2 of HfSiO₄(100), with [010] along [010], in 78.2 Å² and 256 atoms; the film is strained by −0.5% and −5.0% in the plane and +2.3% along its normal", "values": {"valence_offset_eV": 1.32, "conduction_offset_eV": -0.88, "work_of_separation_J_per_m2": 1.14, "shortest_distance_across_A": 2.1, "interface_dipole_eV": -3.02, "alignment": "straddling (type I), with the lower conduction edge in SrGd₂O₄ and the higher valence edge in SrGd₂O₄"}, "standard_errors": {}, "definitions": {"valence_offset_eV": "The film's valence edge less the substrate's.", "conduction_offset_eV": "The film's conduction edge less the substrate's.", "work_of_separation_J_per_m2": "The energy to part the interface into two relaxed slabs, with the film still strained.", "shortest_distance_across_A": "The shortest distance between an atom of the substrate and one of the film.", "interface_dipole_eV": "How far joining raises the film's levels against the substrate's, from where a common vacuum level puts them."}, "search": ["the learned potential PET-MAD, with D3's dispersion, relaxed 32 placings, and has a work of separation of 1.14 J/m² for this one", "HfSiO₄ ends, before relaxing and in one cell of its face, in O₂, Hf₂Si₂O₄ at 1.2 Å, O₂ at 2.4 Å", "SrGd₂O₄ ends, before relaxing and in one cell of its face, in Sr, O at 0.4 Å, O at 1.2 Å, Gd₂O at 1.7 Å (the cut goes through a plane of Sr₂, and leaves it partly filled, with Sr)", "the potential has no spin, and was given Y in place of Gd"], "other_endings": [], "bonding": "shortest distance across 2.10 Å (O–Hf, the film's atom first); contacts within 1.17 times their covalent radii and 0.7 Å of both atoms' shortest: O–Hf 2.6 per nm² at 2.10–2.14 Å, Sr–O 7.7 per nm² at 2.34–2.81 Å", "structure": {"cell_A": [[0.0, 6.557, 0.0], [-11.925, 0.0, 0.0], [0.0, 0.0, 53.76]], "symbols": "O O Hf Hf Si Si O O O O O O O O Hf Hf Si Si O O O O O O O O Hf Hf Si Si O O O O O O O O Hf Hf Si Si O O O O O O O O Hf Hf Si Si O O O O O O O O Hf Hf Si Si O O O O O O O O Hf Hf Si Si O O O O O O O O Hf Hf Si Si O O O O O O O O Hf Hf Si Si O O O O O O O O Hf Hf Si Si O O O O O O O O Hf Hf Si Si O O O O O O O O Hf Hf Si Si O O O O O O Sr O O Gd Gd O O O O Gd Gd O O Sr Sr O O Gd Gd O O O O Gd Gd O O Sr Sr O O Gd Gd O O O O Gd Gd O O Sr Sr O O Gd Gd O O O O Gd Gd O O Sr Sr O O Gd Gd O O O O Gd Gd O O Sr Sr O O Gd Gd O O O O Gd Gd O O Sr Sr O O Gd Gd O O O O Gd Gd O O Sr Sr O O Gd Gd O O O O Gd Gd O O Sr", "substrate_atoms": 144, "positions_from_the_learned_potential_A": [[-1.24, 3.28, 6.86], [-0.25, 0.0, 6.86], [-4.54, 6.56, 8.09], [-2.91, 3.28, 8.09], [-6.0, 3.28, 7.91], [-1.46, 6.55, 7.91], [-4.85, 2.09, 7.91], [-2.6, 1.18, 7.91], [-4.85, 4.46, 7.91], [-2.6, 5.37, 7.91], [-0.48, 6.56, 9.26], [-1.02, 3.28, 9.26], [-4.08, 6.56, 10.11], [-3.38, 3.28, 10.11], [-1.47, 3.28, 11.31], [-5.98, 6.56, 11.31], [-2.99, 6.56, 11.32], [-4.46, 3.28, 11.32], [-1.92, 5.34, 11.33], [-5.53, 4.49, 11.33], [-1.92, 1.21, 11.33], [-5.54, 2.06, 11.33], [-3.4, 3.28, 12.54], [-4.06, 6.56, 12.54], [-1.08, 3.28, 13.39], [-0.41, 6.56, 13.39], [-4.47, 6.56, 14.6], [-2.98, 3.28, 14.6], [-5.96, 3.28, 14.6], [-1.49, 6.56, 14.6], [-4.89, 2.07, 14.6], [-2.57, 1.21, 14.6], [-4.89, 4.49, 14.6], [-2.57, 5.34, 14.6], [-0.41, 0.0, 15.82], [-1.08, 3.28, 15.82], [-4.06, 6.56, 16.67], [-3.4, 3.28, 16.67], [-1.49, 3.28, 17.88], [-5.96, 6.56, 17.88], [-2.98, 6.56, 17.88], [-4.47, 3.28, 17.88], [-1.9, 5.34, 17.88], [-5.55, 4.49, 17.88], [-1.9, 1.21, 17.88], [-5.55, 2.07, 17.88], [-3.4, 3.28, 19.09], [-4.06, 6.56, 19.09], [-1.08, 3.28, 19.95], [-0.41, 6.56, 19.95], [-4.49, 0.0, 21.22], [-3.01, 3.28, 21.13], [-5.98, 3.28, 21.18], [-1.51, 6.56, 21.12], [-4.89, 2.07, 21.17], [-2.56, 1.22, 21.16], [-4.9, 4.49, 21.17], [-2.56, 5.34, 21.16], [-0.44, 0.0, 22.36], [-1.07, 3.28, 22.37], [-3.97, 6.55, 23.28], [-3.42, 3.28, 23.23], [-1.58, 3.28, 24.36], [-5.91, 0.0, 24.74], [-3.01, 0.0, 24.59], [-4.39, 3.28, 24.57], [-1.84, 5.38, 24.61], [-5.5, 4.48, 24.58], [-1.84, 1.18, 24.61], [-5.5, 2.07, 24.58], [-3.2, 3.28, 25.64], [-4.1, 0.0, 25.75], [-7.2, 3.28, 6.86], [-6.21, 0.0, 6.86], [-10.51, 6.56, 8.09], [-8.87, 3.28, 8.09], [-0.04, 3.28, 7.91], [-7.42, 6.55, 7.91], [-10.82, 2.09, 7.91], [-8.56, 1.18, 7.91], [-10.82, 4.46, 7.91], [-8.56, 5.37, 7.91], [-6.44, 6.56, 9.26], [-6.98, 3.28, 9.26], [-10.04, 6.56, 10.11], [-9.34, 3.28, 10.11], [-7.43, 3.28, 11.31], [-0.02, 6.56, 11.31], [-8.95, 6.56, 11.32], [-10.43, 3.28, 11.32], [-7.88, 5.34, 11.33], [-11.5, 4.49, 11.33], [-7.88, 1.21, 11.33], [-11.5, 2.06, 11.33], [-9.36, 3.28, 12.54], [-10.02, 6.56, 12.54], [-7.04, 3.28, 13.39], [-6.38, 6.56, 13.39], [-10.43, 6.56, 14.6], [-8.94, 3.28, 14.6], [-11.92, 3.28, 14.6], [-7.45, 6.56, 14.6], [-10.85, 2.07, 14.6], [-8.53, 1.21, 14.6], [-10.85, 4.49, 14.6], [-8.53, 5.34, 14.6], [-6.38, 0.0, 15.82], [-7.04, 3.28, 15.82], [-10.02, 6.56, 16.67], [-9.36, 3.28, 16.67], [-7.45, 3.28, 17.88], [-11.92, 6.56, 17.88], [-8.94, 6.56, 17.88], [-10.43, 3.28, 17.88], [-7.87, 5.34, 17.88], [-11.51, 4.49, 17.88], [-7.87, 1.21, 17.88], [-11.51, 2.07, 17.88], [-9.36, 3.28, 19.09], [-10.02, 6.56, 19.09], [-7.04, 3.28, 19.95], [-6.38, 6.56, 19.95], [-10.41, 0.0, 21.09], [-8.93, 3.28, 21.14], [-11.92, 3.28, 21.14], [-7.41, 6.56, 21.2], [-10.87, 2.06, 21.14], [-8.51, 1.21, 21.16], [-10.87, 4.5, 21.14], [-8.51, 5.35, 21.16], [-6.37, 6.56, 22.45], [-7.02, 3.28, 22.43], [-10.01, 6.56, 23.13], [-9.45, 3.28, 23.13], [-7.34, 3.28, 24.56], [-0.0, 6.56, 24.29], [-8.95, 6.56, 24.34], [-10.45, 3.28, 24.37], [-7.89, 5.33, 24.53], [-11.55, 4.48, 24.52], [-7.9, 1.23, 24.53], [-11.55, 2.08, 24.52], [-9.34, 3.28, 25.51], [-10.08, 6.56, 25.51], [-2.83, 6.56, 46.9], [-1.09, 1.63, 46.67], [-4.54, 1.64, 46.0], [-0.08, 6.55, 45.42], [-6.05, 6.55, 45.28], [-9.86, 6.55, 45.28], [-7.22, 1.64, 44.61], [-2.23, 6.56, 44.48], [-11.7, 1.63, 43.81], [-3.42, 1.64, 43.76], [-9.38, 1.63, 43.95], [-5.02, 0.0, 43.37], [-8.61, 6.55, 42.41], [-6.63, 1.63, 42.06], [-0.53, 6.55, 42.06], [-2.7, 1.66, 41.68], [-10.98, 1.62, 40.82], [-3.43, 0.02, 40.31], [-9.41, 6.55, 40.31], [-5.69, 6.51, 40.31], [-8.15, 1.64, 39.61], [-1.39, 6.55, 39.4], [-3.85, 1.68, 38.71], [-0.12, 1.64, 38.7], [-6.11, 1.61, 38.7], [-10.49, 0.02, 38.19], [-6.86, 6.5, 37.31], [-3.0, 0.02, 36.91], [-8.97, 1.66, 36.96], [-0.89, 1.58, 36.57], [-4.53, 1.66, 35.68], [-0.15, 6.53, 35.17], [-6.09, 6.56, 35.17], [-9.81, 0.04, 35.16], [-7.36, 1.64, 34.47], [-2.19, 0.0, 34.26], [-11.66, 1.6, 33.56], [-3.45, 1.64, 33.56], [-9.39, 1.66, 33.56], [-5.02, 6.54, 33.05], [-8.6, 0.02, 32.23], [-6.48, 1.63, 31.76], [-0.67, 6.54, 31.85], [-2.68, 1.63, 31.49], [-10.93, 1.65, 30.62], [-3.42, 6.55, 29.93], [-9.36, 0.0, 30.16], [-5.74, 6.55, 29.89], [-8.11, 1.62, 29.35], [-1.27, 6.55, 29.37], [-3.85, 1.65, 28.6], [-0.09, 1.64, 28.71], [-5.94, 1.64, 28.31], [-10.55, 6.56, 28.19], [-6.65, 6.55, 26.76], [-8.93, 1.59, 27.06], [-2.83, 3.28, 46.9], [-1.09, 4.91, 46.67], [-4.54, 4.91, 46.0], [-0.08, 3.27, 45.42], [-6.05, 3.27, 45.28], [-9.86, 3.27, 45.28], [-7.22, 4.91, 44.61], [-2.23, 3.28, 44.48], [-11.7, 4.91, 43.81], [-3.42, 4.92, 43.76], [-9.38, 4.91, 43.95], [-5.02, 3.28, 43.37], [-8.61, 3.27, 42.41], [-6.63, 4.91, 42.06], [-0.53, 3.27, 42.06], [-2.7, 4.94, 41.68], [-10.98, 4.9, 40.82], [-3.43, 3.3, 40.31], [-9.41, 3.28, 40.31], [-5.69, 3.23, 40.31], [-8.15, 4.92, 39.61], [-1.39, 3.27, 39.4], [-3.85, 4.96, 38.71], [-0.12, 4.92, 38.7], [-6.11, 4.89, 38.7], [-10.49, 3.3, 38.19], [-6.86, 3.22, 37.31], [-3.0, 3.3, 36.91], [-8.97, 4.94, 36.96], [-0.89, 4.86, 36.57], [-4.53, 4.94, 35.68], [-0.15, 3.25, 35.17], [-6.09, 3.28, 35.17], [-9.81, 3.32, 35.16], [-7.36, 4.91, 34.47], [-2.19, 3.28, 34.26], [-11.66, 4.88, 33.56], [-3.45, 4.92, 33.56], [-9.39, 4.94, 33.56], [-5.02, 3.26, 33.05], [-8.6, 3.3, 32.21], [-6.48, 4.91, 31.75], [-0.66, 3.27, 31.85], [-2.68, 4.92, 31.49], [-10.93, 4.91, 30.62], [-3.42, 3.27, 29.95], [-9.34, 3.28, 30.12], [-5.75, 3.27, 29.92], [-8.11, 4.93, 29.35], [-1.26, 3.28, 29.39], [-3.85, 4.9, 28.6], [-0.09, 4.91, 28.71], [-5.94, 4.91, 28.31], [-10.54, 3.28, 28.11], [-6.96, 3.28, 26.74], [-8.92, 4.97, 27.06]], "relaxed_positions_A": [[-1.24, 3.28, 6.86], [-0.25, 0.0, 6.86], [-4.54, 6.56, 8.09], [-2.91, 3.28, 8.09], [-6.0, 3.28, 7.91], [-1.46, 6.55, 7.91], [-4.85, 2.09, 7.91], [-2.6, 1.18, 7.91], [-4.85, 4.46, 7.91], [-2.6, 5.37, 7.91], [-0.48, 6.56, 9.26], [-1.02, 3.28, 9.26], [-4.08, 6.56, 10.11], [-3.38, 3.28, 10.11], [-1.47, 3.28, 11.31], [-5.98, 6.56, 11.31], [-2.99, 6.56, 11.32], [-4.46, 3.28, 11.32], [-1.92, 5.34, 11.33], [-5.53, 4.49, 11.33], [-1.92, 1.21, 11.33], [-5.54, 2.06, 11.33], [-3.4, 3.28, 12.54], [-4.06, 6.56, 12.54], [-1.08, 3.28, 13.39], [-0.41, 6.56, 13.39], [-4.47, 6.56, 14.6], [-2.98, 3.28, 14.6], [-5.96, 3.28, 14.6], [-1.49, 6.56, 14.6], [-4.89, 2.07, 14.6], [-2.57, 1.21, 14.6], [-4.89, 4.49, 14.6], [-2.57, 5.34, 14.6], [-0.41, 0.0, 15.82], [-1.08, 3.28, 15.82], [-4.06, 6.56, 16.67], [-3.4, 3.28, 16.67], [-1.49, 3.28, 17.88], [-5.96, 6.56, 17.88], [-2.98, 6.56, 17.88], [-4.47, 3.28, 17.88], [-1.9, 5.34, 17.88], [-5.55, 4.49, 17.88], [-1.9, 1.21, 17.88], [-5.55, 2.07, 17.88], [-3.4, 3.28, 19.09], [-4.06, 6.56, 19.09], [-1.08, 3.28, 19.95], [-0.41, 6.56, 19.95], [-4.49, -0.0, 21.24], [-3.01, 3.28, 21.14], [-5.98, 3.28, 21.19], [-1.51, 6.56, 21.13], [-4.89, 2.07, 21.17], [-2.56, 1.22, 21.16], [-4.89, 4.49, 21.17], [-2.56, 5.33, 21.16], [-0.43, -0.0, 22.35], [-1.07, 3.28, 22.37], [-3.94, 6.56, 23.26], [-3.41, 3.28, 23.23], [-1.56, 3.28, 24.35], [-5.92, -0.0, 24.79], [-3.0, -0.0, 24.58], [-4.38, 3.28, 24.57], [-1.83, 5.38, 24.59], [-5.49, 4.49, 24.58], [-1.83, 1.17, 24.59], [-5.49, 2.07, 24.58], [-3.17, 3.28, 25.64], [-4.09, -0.0, 25.74], [-7.2, 3.28, 6.86], [-6.21, 0.0, 6.86], [-10.51, 6.56, 8.09], [-8.87, 3.28, 8.09], [-0.04, 3.28, 7.91], [-7.42, 6.55, 7.91], [-10.82, 2.09, 7.91], [-8.56, 1.18, 7.91], [-10.82, 4.46, 7.91], [-8.56, 5.37, 7.91], [-6.44, 6.56, 9.26], [-6.98, 3.28, 9.26], [-10.04, 6.56, 10.11], [-9.34, 3.28, 10.11], [-7.43, 3.28, 11.31], [-0.02, 6.56, 11.31], [-8.95, 6.56, 11.32], [-10.43, 3.28, 11.32], [-7.88, 5.34, 11.33], [-11.5, 4.49, 11.33], [-7.88, 1.21, 11.33], [-11.5, 2.06, 11.33], [-9.36, 3.28, 12.54], [-10.02, 6.56, 12.54], [-7.04, 3.28, 13.39], [-6.38, 6.56, 13.39], [-10.43, 6.56, 14.6], [-8.94, 3.28, 14.6], [-11.92, 3.28, 14.6], [-7.45, 6.56, 14.6], [-10.85, 2.07, 14.6], [-8.53, 1.21, 14.6], [-10.85, 4.49, 14.6], [-8.53, 5.34, 14.6], [-6.38, 0.0, 15.82], [-7.04, 3.28, 15.82], [-10.02, 6.56, 16.67], [-9.36, 3.28, 16.67], [-7.45, 3.28, 17.88], [-11.92, 6.56, 17.88], [-8.94, 6.56, 17.88], [-10.43, 3.28, 17.88], [-7.87, 5.34, 17.88], [-11.51, 4.49, 17.88], [-7.87, 1.21, 17.88], [-11.51, 2.07, 17.88], [-9.36, 3.28, 19.09], [-10.02, 6.56, 19.09], [-7.04, 3.28, 19.95], [-6.38, 6.56, 19.95], [-10.41, -0.0, 21.1], [-8.93, 3.28, 21.16], [-11.92, 3.28, 21.13], [-7.41, 6.56, 21.2], [-10.87, 2.05, 21.12], [-8.51, 1.21, 21.16], [-10.87, 4.51, 21.12], [-8.51, 5.35, 21.16], [-6.36, 6.56, 22.44], [-7.03, 3.28, 22.43], [-10.0, 6.56, 23.13], [-9.5, 3.28, 23.11], [-7.33, 3.28, 24.61], [0.0, 6.56, 24.29], [-8.94, 6.56, 24.35], [-10.46, 3.28, 24.38], [-7.9, 5.33, 24.53], [-11.56, 4.48, 24.55], [-7.9, 1.23, 24.53], [-11.56, 2.08, 24.55], [-9.34, 3.28, 25.52], [-10.09, 6.56, 25.52], [-2.81, 6.56, 47.07], [-1.07, 1.64, 46.84], [-4.52, 1.64, 46.16], [-0.06, 6.55, 45.59], [-6.03, 6.56, 45.45], [-9.84, 6.55, 45.45], [-7.2, 1.64, 44.78], [-2.2, 6.56, 44.64], [-11.68, 1.64, 43.98], [-3.4, 1.64, 43.93], [-9.36, 1.63, 44.12], [-5.0, 0.0, 43.53], [-8.59, 6.55, 42.57], [-6.61, 1.63, 42.23], [-0.51, 6.55, 42.23], [-2.68, 1.66, 41.85], [-10.95, 1.62, 40.99], [-3.41, 0.02, 40.48], [-9.39, 6.56, 40.48], [-5.67, 6.52, 40.48], [-8.13, 1.64, 39.78], [-1.37, 6.55, 39.57], [-3.83, 1.68, 38.88], [-0.1, 1.64, 38.87], [-6.09, 1.62, 38.87], [-10.46, 0.02, 38.36], [-6.83, 6.5, 37.47], [-2.98, 0.03, 37.08], [-8.94, 1.67, 37.13], [-0.87, 1.58, 36.73], [-4.5, 1.66, 35.85], [-0.13, 6.53, 35.34], [-6.06, 6.56, 35.34], [-9.79, 0.04, 35.33], [-7.33, 1.64, 34.64], [-2.17, 0.01, 34.43], [-11.63, 1.6, 33.73], [-3.43, 1.64, 33.73], [-9.37, 1.66, 33.73], [-4.99, 6.54, 33.22], [-8.52, 0.02, 32.33], [-6.47, 1.64, 31.92], [-0.65, 6.54, 32.0], [-2.62, 1.63, 31.64], [-10.94, 1.65, 30.71], [-3.42, 6.55, 30.11], [-9.34, 0.0, 30.25], [-5.77, 6.56, 30.01], [-8.11, 1.62, 29.37], [-1.28, 6.56, 29.52], [-3.84, 1.65, 28.72], [-0.12, 1.64, 28.79], [-5.94, 1.64, 28.39], [-10.53, 6.56, 28.24], [-6.65, 6.56, 26.76], [-8.97, 1.59, 27.11], [-2.81, 3.28, 47.07], [-1.07, 4.92, 46.84], [-4.52, 4.92, 46.16], [-0.06, 3.28, 45.59], [-6.03, 3.28, 45.45], [-9.84, 3.27, 45.45], [-7.2, 4.92, 44.78], [-2.2, 3.28, 44.64], [-11.68, 4.91, 43.98], [-3.4, 4.92, 43.93], [-9.36, 4.91, 44.12], [-5.0, 3.28, 43.53], [-8.59, 3.27, 42.57], [-6.61, 4.91, 42.23], [-0.51, 3.27, 42.23], [-2.68, 4.94, 41.85], [-10.95, 4.9, 40.99], [-3.41, 3.3, 40.48], [-9.39, 3.28, 40.48], [-5.67, 3.24, 40.48], [-8.13, 4.92, 39.78], [-1.37, 3.28, 39.57], [-3.83, 4.96, 38.88], [-0.1, 4.92, 38.87], [-6.09, 4.89, 38.87], [-10.46, 3.3, 38.36], [-6.83, 3.22, 37.47], [-2.98, 3.31, 37.08], [-8.94, 4.95, 37.13], [-0.87, 4.86, 36.73], [-4.5, 4.94, 35.85], [-0.13, 3.26, 35.34], [-6.06, 3.28, 35.34], [-9.79, 3.32, 35.33], [-7.33, 4.92, 34.64], [-2.17, 3.29, 34.43], [-11.63, 4.88, 33.73], [-3.43, 4.92, 33.73], [-9.37, 4.94, 33.73], [-4.99, 3.26, 33.22], [-8.53, 3.3, 32.32], [-6.47, 4.91, 31.92], [-0.63, 3.27, 32.0], [-2.62, 4.92, 31.64], [-10.94, 4.91, 30.71], [-3.43, 3.28, 30.14], [-9.32, 3.28, 30.22], [-5.78, 3.28, 30.04], [-8.11, 4.93, 29.37], [-1.27, 3.28, 29.54], [-3.84, 4.9, 28.72], [-0.12, 4.91, 28.79], [-5.94, 4.91, 28.39], [-10.52, 3.28, 28.17], [-6.96, 3.28, 26.72], [-8.97, 4.97, 27.11]], "largest_force_eV_per_A": 0.025}, "notes_on_the_results": {"warnings": ["In the slab of SrGd₂O₄, the elements' potentials have shifted from the bulk's by amounts that differ by 0.28 eV, and their mean places its edges.", "SrGd₂O₄'s bare levels, and so the dipole, are those of its partly filled plane, and may be far from a real surface's. So may the line-up, where the crystals hardly bond."]}, "run_times": ["structure search with the learned potential PET-MAD and D3 (256 atoms): 734 s on 16 vCPUs (AMD EPYC).", "r²SCAN+rVV10 potentials and edges of a bulk crystal in our DFT code (12 atoms): 7 s on 16 vCPUs (AMD EPYC).", "HSE06 band edges of a bulk crystal in our DFT code (12 atoms): 29 s on 16 vCPUs (Intel Xeon).", "r²SCAN+rVV10 potentials and edges of a bulk crystal in our DFT code (28 atoms): 7 s on 16 vCPUs (AMD EPYC).", "HSE06 band edges of a bulk crystal in our DFT code (28 atoms): 85 s on 60 vCPUs (AMD EPYC).", "r²SCAN+rVV10 relaxation of a slab in our DFT code, 4 runs (112 to 256 atoms): 920 to 7,011 s each on 16 vCPUs (AMD EPYC).", "r²SCAN+rVV10 single point of a slab in our DFT code, 2 runs (112 to 256 atoms): 284 to 3,123 s each on 16 vCPUs (AMD EPYC).", "r²SCAN+rVV10 relaxation of a slab in our DFT code (144 atoms): 122 s on 16 vCPUs (AMD EPYC).", "r²SCAN+rVV10 single point of a slab in our DFT code (144 atoms): 62 s on 16 vCPUs (AMD EPYC)."]}